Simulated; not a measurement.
{"formula": "Ti5C4O", "space_group": "C2/m", "property": "Bader charges", "method": {"name": "r²SCAN, with Bader's analysis of the density", "program": "our DFT code", "known_error": "In our tests on over 100 crystals, our DFT code's and VASP's mean charges of an element differed by 0.01 e in the median, and by about 0.3 e at most, in perchlorates, where our DFT code's match a calculation with all the electrons."}, "notes": ["A Bader charge is not an oxidation state: in a salt it's usually smaller, and in an alloy it also counts how the atoms share the space.", "Our own script averages the atoms' charges, and gives any maximum of the density on a bond between two like atoms of a non-metal or metalloid to those atoms.", "Electrons between the atoms, as in an electride, count as an atom's unless the density has a maximum there."], "values": {"mean_charges_e": {"Ti": 1.8, "C": -1.89, "O": -1.42}, "mean_basin_volumes_Å3": {"Ti": 7.9, "C": 12.6, "O": 11.0}}, "structure": {"cell": {"a": 10.122, "b": 3.048, "c": 7.486, "beta": 119.38}, "sites": [["Ti", "2a", 0, 0, 0], ["Ti", "4i", 0.2026, 0, 0.8066], ["Ti", "4i", 0.3961, 0, 0.6082], ["C", "4i", 0.201, 0, 0.3036], ["C", "4i", 0.3999, 0, 0.1024], ["O", "2c", 0, 0, 0.5]], "relaxed_in": "r²SCAN", "starting_structure": "a guess, made by putting other elements into another crystal's structure, and relaxing or resizing it with learned potentials"}, "ground_state": {"method": "r²SCAN", "program": "our DFT code", "energy_above_hull_meV_per_atom": 7, "magnetic_order": "none"}, "run_times": {"this_property": ["Our DFT code, r²SCAN single point with Bader charges (10 atoms, 864 k-points): 10 s on 16 vCPUs (AMD EPYC)."]}}